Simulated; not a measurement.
{"property": "how strain changes a hop's barrier", "host": "fluorite-type NiSi2", "formula": "NiSi2", "defect": "an interstitial He", "symbol": "He_i", "method": "Plane-wave PAW DFT, in a supercell of 96 sites with 4×4×4 k-points, Methfessel–Paxton smearing of 0.2 eV and the defect's own symmetry, at 0 K and without vibrations, dispersion or spin–orbit coupling. The starts are the lowest form and the highest saddle of the lowest path for long-range travel that a search with elastic bands had found in r²SCAN, without strain and with an older build. PBEsol relaxed the atoms to 0.005 eV/Å without strain, and to 0.01 at each strain of the series. The saddle, to twice those forces, came from a minimum-mode search on 2×2×2 k-points that tested its curvature and order once but not its ends, and was mostly followed by relaxations across that mode and our own Newton steps along it. r²SCAN and RPBE each moved the atoms again, without strain. Each method has its own lattice and elastic constants, and its cutoff's middle is 390 eV in PBEsol, 570 eV in r²SCAN and 390 eV in RPBE. Each relaxed cell was searched for lower electronic states of that symmetry. A strained one starts from the unstrained structure and magnetic order, so another form may come lower under strain. Dipoles come from the stress less the perfect supercell's, averaged over the defect's own symmetry.", "no_result": "In this supercell PBEsol's search didn't end on that hop's saddle, above its lowest form.", "run_times": ["PBEsol relaxation and search for lower states of the perfect supercell, in the DFT code (96 atoms): 49 s on 16 vCPUs (AMD EPYC).", "PBEsol relaxation and search for lower states, in the DFT code (97 atoms): 59 s on 16 vCPUs (AMD EPYC).", "PBEsol relaxations and searches for lower states under strain of the perfect supercell, in the DFT code, 5 runs (96 atoms): 61 to 179 s each on 16 vCPUs (AMD EPYC).", "PBEsol relaxations and searches for lower states under strain, in the DFT code, 3 runs (97 atoms): 131 to 407 s each on 16 vCPUs (AMD EPYC).", "PBEsol saddle search, in the DFT code (97 atoms): 345 s on 16 vCPUs (AMD EPYC).", "PBEsol saddle search and search for lower states, in the DFT code (97 atoms): 315 s on 16 vCPUs (AMD EPYC).", "PBEsol saddle searches and searches for lower states under strain, in the DFT code (97 atoms): 591 s on 16 vCPUs (AMD EPYC).", "PBEsol saddle searches and searches for lower states under strain, in the DFT code, in which at least one calculation stopped for want of memory, 2 runs (97 atoms): 512 to 787 s each on 16 vCPUs (AMD EPYC).", "PBEsol saddle searches and searches for lower states under strain, in the DFT code, 2 runs (97 atoms): 467 to 815 s each on 32 vCPUs (AMD EPYC).", "r²SCAN relaxation and search for lower states of the perfect supercell, in the DFT code (96 atoms): 98 s on 16 vCPUs (AMD EPYC).", "r²SCAN relaxation and search for lower states, in the DFT code (97 atoms): 250 s on 16 vCPUs (Intel Xeon).", "r²SCAN saddle search and search for lower states, in the DFT code (97 atoms): 699 s on 16 vCPUs (AMD EPYC).", "RPBE relaxation and search for lower states of the perfect supercell, in the DFT code (96 atoms): 31 s on 16 vCPUs (AMD EPYC).", "RPBE relaxation and search for lower states, in the DFT code (97 atoms): 85 s on 16 vCPUs (AMD EPYC).", "RPBE saddle search and search for lower states, in the DFT code (97 atoms): 265 s on 16 vCPUs (AMD EPYC)."]}